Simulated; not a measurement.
{"material": "R-3m Ba₃V₂O₈(01-12) on P4/nmm Bi₂OS₂(001)", "family": "junctions of semiconductors and insulators", "design": {"substrate": "Bi2OS2", "film": "Ba3V2O8", "fit": 1}, "method": "One abrupt interface between two stoichiometric slabs in vacuum, at 0 K, with the film strained to the substrate. Indices are on the axes of each space group's standard setting. Each crystal was relaxed beforehand in r²SCAN+rVV10 in VASP. The learned potential PET-MAD ranked its faces and endings, and with D3 chose the arrangement, and but for magnetic metals and some other magnets set the film's thinning and inner displacements and each slab's far face, which DFT holds as they are. r²SCAN+rVV10 in our DFT code (PAW, 480 eV, dipole correction) relaxed up to 6 Å on each side of the interface, and the same atoms of each slab alone, for up to three pairs of endings. The values are those of the pair with the highest work of separation less the cost of its two cuts, which is the potential's less what the bare slabs gain in DFT. Band edges are those of the unstrained bulk crystals in HSE06, plus any spin–orbit shift, lined up by the atoms' potentials in each slab's middle, and followed to the interface along any field there. The spin–orbit shifts of Bi₂OS₂ are HSE06's own, on that build. They're how far the whole zone's edges move, against the mean potential, when the coupling is turned on. The spin–orbit shifts of Ba₃V₂O₈ are from r²SCAN in VASP.", "check_against_measurements": {"summary": "The valence offsets were compared with published measurements on 103 pairs, whatever face was measured, and the conduction offsets on 40, many of them derived from measured gaps. They were 0.91 and 0.93 eV off (root mean square). Half of the valence offsets were within 0.38 eV, but 19 missed by over 1 eV, and the worst by 3.9 eV. Sorted afterwards, those with a face that is said to be made neutral by a partly filled plane, or with a warning of a field, did no better than predicting no change, and those with a gap of over 6 eV were about 1.2 eV off. The work and the dipole are unchecked. About a fifth of the library was added after this comparison: most of its magnets, ordered alloys and semimetals, every crystal of over 24 atoms, and those with Pr, Nd or a noble gas.", "properties": {"valence offset": {"bar": "missed, with a mean error in a change of 0.92 eV, against a bar of 0.35 and 1.76 for predicting no change", "least_change_taken_as_resolved": "0.95 eV"}, "conduction offset": {"bar": "missed, with a mean error in a change of 0.70 eV, against a bar of 0.35 and 1.42 for predicting no change", "least_change_taken_as_resolved": "0.95 eV"}}}, "known_limit": "Our DFT code often warns that a k-mesh, which is shifted off Γ, lacks the crystal's symmetry. For 107 bulk crystals with that warning, the HSE06 gaps were within 0.1 eV of VASP's. Its effect on the slabs is untested.", "warnings": ["Nothing tests how far the two crystals would react in time, or whether this interface could be grown. Other faces, endings or oxygen contents can give very different values."], "caution": "Some of these results are doubtful; see the notes after them.", "substrate": {"formula": "Bi2OS2", "space_group": "P4/nmm", "lattice_lengths_A": [3.951, 3.951, 13.92], "face": "(001)", "cells_in_the_ending": 1, "outer_planes_before_relaxing": "S, Bi at 0.4 Å, S at 2.9 Å", "on_the_relaxed_bare_face": "each element's outermost atom lies at a depth of 0.0 Å for S, 0.3 Å for Bi and 5.4 Å for O", "hse06_gap_eV": 0.66, "r2scan_rvv10_gap_without_spin_orbit_coupling_eV": 1.16, "spin_orbit_coupling_included": true, "bare_ionisation_energy_eV": 5.44, "bare_electron_affinity_eV": 4.77}, "film": {"formula": "Ba3V2O8", "space_group": "R-3m", "lattice_lengths_A": [5.751, 5.751, 21.286], "face": "(01-12)", "cells_in_the_ending": 1, "outer_planes_before_relaxing": "BaO, O at 0.5 Å, V at 1.2 Å, BaO₄ at 2.1 Å", "on_the_relaxed_bare_face": "each element's outermost atom lies at a depth of 0.0 Å for O, 0.6 Å for Ba and 1.3 Å for V", "note": "The lattice lengths are the unstrained crystal's, and the bare levels the strained film's.", "hse06_gap_eV": 5.34, "r2scan_rvv10_gap_without_spin_orbit_coupling_eV": 4.16, "spin_orbit_coupling_included": true, "bare_ionisation_energy_eV": 6.93, "bare_electron_affinity_eV": 1.59}, "fit": "2 cells of Ba₃V₂O₈(01-12) on 6 of Bi₂OS₂(001), with [01-1-1] along [100], in 93.7 Å² and 224 atoms; the film is strained by +3.0% and +0.9% in the plane and −1.2% along its normal", "values": {"valence_offset_eV": -2.38, "conduction_offset_eV": 2.3, "work_of_separation_J_per_m2": 0.45, "shortest_distance_across_A": 2.67, "interface_dipole_eV": -0.88, "alignment": "straddling (type I), with the lower conduction edge in Bi₂OS₂ and the higher valence edge in Bi₂OS₂"}, "standard_errors": {}, "definitions": {"valence_offset_eV": "The film's valence edge less the substrate's.", "conduction_offset_eV": "The film's conduction edge less the substrate's.", "work_of_separation_J_per_m2": "The energy to part the interface into two relaxed slabs, with the film still strained.", "shortest_distance_across_A": "The shortest distance between an atom of the substrate and one of the film.", "interface_dipole_eV": "How far joining raises the film's levels against the substrate's, from where a common vacuum level puts them."}, "search": ["the learned potential PET-MAD, with D3's dispersion, relaxed 32 placings, and has a work of separation of 0.45 J/m² for this one", "Bi₂OS₂ ends, before relaxing and in one cell of its face, in S, Bi at 0.4 Å, S at 2.9 Å", "Ba₃V₂O₈ ends, before relaxing and in one cell of its face, in BaO, O at 0.5 Å, V at 1.2 Å, BaO₄ at 2.1 Å"], "other_endings": [], "bonding": "shortest distance across 2.67 Å (O–Bi, the film's atom first); contacts within 1.17 times their covalent radii and 0.7 Å of both atoms' shortest: Ba–S 4.3 per nm² at 3.22–3.51 Å, Ba–Bi 1.1 per nm² at 3.46 Å", "structure": {"cell_A": [[7.902, 0.0, 0.0], [0.0, 11.852, 0.0], [0.0, 0.0, 60.48]], "symbols": "S Bi S Bi O O Bi S Bi S S Bi S Bi O O Bi S Bi S S Bi S Bi O O Bi S Bi S S Bi S Bi O O Bi S Bi S S Bi S Bi O O Bi S Bi S S Bi S Bi O O Bi S Bi S S Bi S Bi O O Bi S Bi S S Bi S Bi O O Bi S Bi S S Bi S Bi O O Bi S Bi S S Bi S Bi O O Bi S Bi S S Bi S Bi O O Bi S Bi S S Bi S Bi O O Bi S Bi S O Ba O V O O Ba O O V O Ba O O Ba O V O O Ba O O V O Ba O O Ba O V O O Ba O O V O Ba O O Ba O V O O Ba O O V O Ba O O Ba O V O O Ba O O V O Ba O O Ba O V O O Ba O O V O Ba O O Ba O V O O Ba O O V O Ba O O Ba O V O O Ba O O V O Ba O", "substrate_atoms": 120, "positions_from_the_learned_potential_A": [[0.0, 1.98, 7.88], [1.97, 0.0, 8.22], [1.98, 0.0, 10.71], [0.0, 1.98, 12.04], [0.0, 0.0, 13.3], [1.98, 1.98, 13.3], [1.98, 0.0, 14.55], [0.0, 1.98, 15.9], [0.0, 1.98, 18.41], [1.98, 0.0, 18.77], [0.0, 1.98, 21.75], [1.98, 0.0, 22.11], [1.98, 0.0, 24.61], [0.0, 1.98, 25.96], [0.0, 0.0, 27.22], [1.98, 1.98, 27.22], [1.98, 0.0, 28.47], [7.9, 1.98, 29.97], [0.01, 1.98, 32.52], [2.04, 11.73, 32.62], [0.0, 5.93, 7.88], [1.97, 3.95, 8.22], [1.98, 3.95, 10.71], [0.0, 5.93, 12.04], [0.0, 3.95, 13.3], [1.98, 5.93, 13.3], [1.98, 3.95, 14.55], [0.0, 5.93, 15.9], [0.0, 5.93, 18.41], [1.98, 3.95, 18.77], [0.0, 5.93, 21.75], [1.98, 3.95, 22.11], [1.98, 3.95, 24.61], [0.0, 5.93, 25.96], [0.0, 3.95, 27.22], [1.98, 5.93, 27.22], [1.98, 3.95, 28.47], [7.86, 5.88, 29.88], [7.9, 5.95, 32.42], [2.04, 3.95, 32.78], [0.0, 9.88, 7.88], [1.97, 7.9, 8.22], [1.98, 7.9, 10.71], [0.0, 9.88, 12.04], [0.0, 7.9, 13.3], [1.98, 9.88, 13.3], [1.98, 7.9, 14.55], [0.0, 9.88, 15.9], [0.0, 9.88, 18.41], [1.98, 7.9, 18.77], [0.0, 9.88, 21.75], [1.98, 7.9, 22.11], [1.98, 7.9, 24.61], [0.0, 9.88, 25.96], [0.0, 7.9, 27.22], [1.98, 9.88, 27.22], [1.98, 7.9, 28.47], [7.85, 9.91, 29.73], [7.85, 9.88, 32.2], [2.01, 7.92, 32.03], [3.95, 1.98, 7.88], [5.92, 0.0, 8.22], [5.93, 0.0, 10.71], [3.95, 1.98, 12.04], [3.95, 0.0, 13.3], [5.93, 1.98, 13.3], [5.93, 0.0, 14.55], [3.95, 1.98, 15.9], [3.95, 1.98, 18.41], [5.93, 0.0, 18.77], [3.95, 1.98, 21.75], [5.93, 0.0, 22.11], [5.93, 0.0, 24.61], [3.95, 1.98, 25.96], [3.95, 0.0, 27.22], [5.93, 1.98, 27.22], [5.93, 0.0, 28.47], [3.94, 1.95, 29.83], [3.93, 1.91, 32.36], [5.94, 11.77, 32.79], [3.95, 5.93, 7.88], [5.92, 3.95, 8.22], [5.93, 3.95, 10.71], [3.95, 5.93, 12.04], [3.95, 3.95, 13.3], [5.93, 5.93, 13.3], [5.93, 3.95, 14.55], [3.95, 5.93, 15.9], [3.95, 5.93, 18.41], [5.93, 3.95, 18.77], [3.95, 5.93, 21.75], [5.93, 3.95, 22.11], [5.93, 3.95, 24.61], [3.95, 5.93, 25.96], [3.95, 3.95, 27.22], [5.93, 5.93, 27.22], [5.93, 3.95, 28.47], [3.96, 5.91, 29.74], [3.89, 6.04, 32.26], [5.99, 3.94, 32.84], [3.95, 9.88, 7.88], [5.92, 7.9, 8.22], [5.93, 7.9, 10.71], [3.95, 9.88, 12.04], [3.95, 7.9, 13.3], [5.93, 9.88, 13.3], [5.93, 7.9, 14.55], [3.95, 9.88, 15.9], [3.95, 9.88, 18.41], [5.93, 7.9, 18.77], [3.95, 9.88, 21.75], [5.93, 7.9, 22.11], [5.93, 7.9, 24.61], [3.95, 9.88, 25.96], [3.95, 7.9, 27.22], [5.93, 9.88, 27.22], [5.93, 7.9, 28.47], [3.98, 9.9, 29.62], [3.95, 9.81, 32.04], [5.94, 7.92, 32.64], [6.44, 3.9, 52.6], [5.67, 7.37, 51.98], [1.18, 3.74, 51.8], [7.53, 4.17, 51.35], [3.97, 5.88, 50.49], [4.08, 8.85, 50.45], [1.7, 7.52, 50.25], [7.15, 8.88, 50.14], [7.41, 5.81, 50.68], [3.82, 4.4, 49.6], [2.3, 10.23, 48.82], [5.53, 7.34, 48.48], [5.01, 4.48, 48.37], [0.38, 7.3, 47.94], [7.75, 4.39, 47.82], [3.11, 7.33, 47.52], [1.61, 7.32, 46.75], [6.08, 8.76, 46.08], [6.02, 5.96, 46.09], [3.75, 4.37, 45.91], [1.44, 5.91, 45.76], [1.47, 8.71, 45.75], [5.89, 7.35, 45.09], [4.38, 7.32, 44.31], [7.67, 10.29, 44.08], [7.12, 7.39, 43.89], [2.51, 4.3, 43.49], [1.96, 7.35, 43.3], [5.25, 4.41, 43.07], [3.74, 4.36, 42.29], [0.31, 5.8, 41.62], [0.25, 8.93, 41.64], [5.88, 7.33, 41.46], [3.57, 8.88, 41.3], [3.6, 5.75, 41.29], [0.12, 4.39, 40.63], [6.51, 10.33, 39.86], [1.87, 7.3, 39.54], [1.32, 4.38, 39.41], [4.63, 7.44, 39.01], [4.1, 4.39, 38.91], [7.37, 7.53, 38.47], [5.81, 7.4, 37.76], [2.17, 8.74, 36.51], [2.43, 5.95, 37.19], [0.1, 4.41, 36.95], [5.67, 5.88, 36.97], [5.54, 8.85, 36.86], [2.15, 7.09, 35.9], [0.68, 6.58, 35.24], [3.96, 10.54, 35.41], [3.39, 6.79, 34.77], [6.44, 9.83, 52.6], [5.67, 1.44, 51.98], [1.18, 9.67, 51.8], [7.53, 10.1, 51.35], [3.97, 11.81, 50.49], [4.08, 2.92, 50.45], [1.7, 1.59, 50.25], [7.15, 2.95, 50.14], [7.41, 11.73, 50.68], [3.82, 10.33, 49.6], [2.3, 4.3, 48.82], [5.53, 1.41, 48.48], [5.01, 10.4, 48.37], [0.38, 1.37, 47.94], [7.75, 10.32, 47.82], [3.11, 1.4, 47.52], [1.61, 1.39, 46.75], [6.08, 2.83, 46.08], [6.02, 0.04, 46.09], [3.75, 10.29, 45.91], [1.44, 11.84, 45.76], [1.47, 2.78, 45.75], [5.89, 1.43, 45.09], [4.38, 1.4, 44.31], [7.67, 4.36, 44.08], [7.12, 1.47, 43.89], [2.51, 10.23, 43.49], [1.96, 1.43, 43.3], [5.25, 10.34, 43.07], [3.74, 10.28, 42.29], [0.31, 11.72, 41.62], [0.25, 3.0, 41.64], [5.88, 1.4, 41.46], [3.57, 2.95, 41.3], [3.6, 11.67, 41.29], [0.12, 10.32, 40.63], [6.49, 4.44, 39.92], [1.9, 1.44, 39.56], [1.36, 10.26, 39.43], [4.63, 1.39, 39.03], [4.11, 10.29, 38.92], [7.37, 1.31, 38.62], [5.86, 1.39, 37.84], [2.42, 2.86, 37.18], [2.18, 0.03, 36.9], [7.88, 10.24, 37.19], [5.63, 11.78, 36.94], [5.72, 2.9, 37.01], [2.13, 1.57, 36.05], [0.66, 1.93, 35.31], [4.14, 4.3, 35.46], [3.44, 1.59, 34.96]], "relaxed_positions_A": [[0.0, 1.98, 7.88], [1.97, 0.0, 8.22], [1.98, 0.0, 10.71], [0.0, 1.98, 12.04], [0.0, 0.0, 13.3], [1.98, 1.98, 13.3], [1.98, 0.0, 14.55], [0.0, 1.98, 15.9], [0.0, 1.98, 18.41], [1.98, 0.0, 18.77], [0.0, 1.98, 21.75], [1.98, 0.0, 22.11], [1.98, 0.0, 24.61], [0.0, 1.98, 25.96], [0.0, 0.0, 27.22], [1.98, 1.98, 27.22], [1.98, 0.0, 28.47], [7.9, 1.96, 30.0], [0.02, 1.97, 32.55], [2.07, 11.69, 32.7], [0.0, 5.93, 7.88], [1.97, 3.95, 8.22], [1.98, 3.95, 10.71], [0.0, 5.93, 12.04], [0.0, 3.95, 13.3], [1.98, 5.93, 13.3], [1.98, 3.95, 14.55], [0.0, 5.93, 15.9], [0.0, 5.93, 18.41], [1.98, 3.95, 18.77], [0.0, 5.93, 21.75], [1.98, 3.95, 22.11], [1.98, 3.95, 24.61], [0.0, 5.93, 25.96], [0.0, 3.95, 27.22], [1.98, 5.93, 27.22], [1.98, 3.95, 28.47], [7.85, 5.87, 29.9], [7.89, 5.93, 32.44], [2.06, 3.94, 32.81], [0.0, 9.88, 7.88], [1.97, 7.9, 8.22], [1.98, 7.9, 10.71], [0.0, 9.88, 12.04], [0.0, 7.9, 13.3], [1.98, 9.88, 13.3], [1.98, 7.9, 14.55], [0.0, 9.88, 15.9], [0.0, 9.88, 18.41], [1.98, 7.9, 18.77], [0.0, 9.88, 21.75], [1.98, 7.9, 22.11], [1.98, 7.9, 24.61], [0.0, 9.88, 25.96], [0.0, 7.9, 27.22], [1.98, 9.88, 27.22], [1.98, 7.9, 28.47], [7.84, 9.92, 29.82], [7.84, 9.86, 32.3], [2.0, 7.9, 32.01], [3.95, 1.98, 7.88], [5.92, 0.0, 8.22], [5.93, 0.0, 10.71], [3.95, 1.98, 12.04], [3.95, 0.0, 13.3], [5.93, 1.98, 13.3], [5.93, 0.0, 14.55], [3.95, 1.98, 15.9], [3.95, 1.98, 18.41], [5.93, 0.0, 18.77], [3.95, 1.98, 21.75], [5.93, 0.0, 22.11], [5.93, 0.0, 24.61], [3.95, 1.98, 25.96], [3.95, 0.0, 27.22], [5.93, 1.98, 27.22], [5.93, 0.0, 28.47], [3.94, 1.94, 29.84], [3.91, 1.9, 32.37], [5.95, 11.76, 32.87], [3.95, 5.93, 7.88], [5.92, 3.95, 8.22], [5.93, 3.95, 10.71], [3.95, 5.93, 12.04], [3.95, 3.95, 13.3], [5.93, 5.93, 13.3], [5.93, 3.95, 14.55], [3.95, 5.93, 15.9], [3.95, 5.93, 18.41], [5.93, 3.95, 18.77], [3.95, 5.93, 21.75], [5.93, 3.95, 22.11], [5.93, 3.95, 24.61], [3.95, 5.93, 25.96], [3.95, 3.95, 27.22], [5.93, 5.93, 27.22], [5.93, 3.95, 28.47], [3.98, 5.91, 29.76], [3.89, 6.03, 32.27], [6.02, 3.91, 32.88], [3.95, 9.88, 7.88], [5.92, 7.9, 8.22], [5.93, 7.9, 10.71], [3.95, 9.88, 12.04], [3.95, 7.9, 13.3], [5.93, 9.88, 13.3], [5.93, 7.9, 14.55], [3.95, 9.88, 15.9], [3.95, 9.88, 18.41], [5.93, 7.9, 18.77], [3.95, 9.88, 21.75], [5.93, 7.9, 22.11], [5.93, 7.9, 24.61], [3.95, 9.88, 25.96], [3.95, 7.9, 27.22], [5.93, 9.88, 27.22], [5.93, 7.9, 28.47], [3.98, 9.91, 29.65], [3.93, 9.78, 32.06], [5.96, 7.88, 32.72], [6.46, 3.92, 52.61], [5.69, 7.38, 51.99], [1.2, 3.76, 51.81], [7.56, 4.19, 51.35], [3.99, 5.9, 50.5], [4.1, 8.87, 50.46], [1.72, 7.53, 50.26], [7.17, 8.9, 50.15], [7.43, 5.82, 50.69], [3.84, 4.42, 49.61], [2.32, 10.25, 48.83], [5.55, 7.35, 48.49], [5.03, 4.49, 48.38], [0.4, 7.31, 47.95], [7.77, 4.41, 47.83], [3.13, 7.34, 47.53], [1.63, 7.34, 46.76], [6.1, 8.78, 46.09], [6.04, 5.98, 46.1], [3.77, 4.38, 45.92], [1.46, 5.93, 45.76], [1.49, 8.73, 45.76], [5.92, 7.37, 45.1], [4.4, 7.34, 44.32], [7.69, 10.3, 44.09], [7.14, 7.41, 43.9], [2.54, 4.32, 43.5], [1.98, 7.37, 43.31], [5.27, 4.43, 43.08], [3.76, 4.37, 42.3], [0.33, 5.81, 41.63], [0.27, 8.95, 41.65], [5.9, 7.35, 41.47], [3.59, 8.89, 41.31], [3.62, 5.76, 41.3], [0.14, 4.41, 40.64], [6.53, 10.35, 39.88], [1.89, 7.32, 39.54], [1.35, 4.4, 39.43], [4.64, 7.45, 39.02], [4.14, 4.42, 38.9], [7.36, 7.55, 38.49], [5.82, 7.42, 37.77], [2.18, 8.75, 36.55], [2.45, 5.98, 37.22], [0.11, 4.43, 36.97], [5.68, 5.9, 36.98], [5.55, 8.87, 36.86], [2.16, 7.1, 35.92], [0.67, 6.61, 35.29], [3.97, 10.58, 35.43], [3.38, 6.8, 34.78], [6.46, 9.85, 52.61], [5.69, 1.46, 51.99], [1.2, 9.69, 51.81], [7.56, 10.11, 51.35], [3.99, 11.82, 50.5], [4.1, 2.94, 50.46], [1.72, 1.61, 50.26], [7.17, 2.97, 50.15], [7.43, 11.75, 50.69], [3.84, 10.35, 49.61], [2.32, 4.32, 48.83], [5.55, 1.43, 48.49], [5.03, 10.42, 48.38], [0.4, 1.39, 47.95], [7.77, 10.33, 47.83], [3.13, 1.42, 47.53], [1.63, 1.41, 46.76], [6.1, 2.85, 46.09], [6.04, 0.06, 46.1], [3.77, 10.31, 45.92], [1.46, 11.86, 45.76], [1.49, 2.8, 45.76], [5.92, 1.45, 45.1], [4.4, 1.41, 44.32], [7.69, 4.38, 44.09], [7.14, 1.48, 43.9], [2.54, 10.25, 43.5], [1.98, 1.45, 43.31], [5.27, 10.35, 43.08], [3.76, 10.3, 42.3], [0.33, 11.74, 41.63], [0.27, 3.02, 41.65], [5.9, 1.42, 41.47], [3.59, 2.97, 41.31], [3.62, 11.69, 41.3], [0.14, 10.34, 40.64], [6.52, 4.46, 39.92], [1.91, 1.46, 39.59], [1.37, 10.28, 39.44], [4.62, 1.4, 39.05], [4.12, 10.31, 38.92], [7.35, 1.35, 38.68], [5.86, 1.42, 37.86], [2.45, 2.89, 37.22], [2.21, 0.07, 36.98], [7.89, 10.27, 37.18], [5.65, 11.81, 36.96], [5.73, 2.92, 37.04], [2.15, 1.59, 36.11], [0.66, 1.93, 35.41], [4.14, 4.31, 35.46], [3.43, 1.6, 34.99]], "largest_force_eV_per_A": 0.02}, "notes_on_the_results": {"warnings": ["The comparison with measurements had no search of the whole zone, and took every spin–orbit shift from r²SCAN, so it doesn't test how the edges of Bi₂OS₂ are found here."]}, "run_times": ["structure search with the learned potential PET-MAD and D3 (224 atoms): 423 s on 16 vCPUs (Intel Xeon).", "r²SCAN+rVV10 potentials and edges of a bulk crystal in our DFT code, 2 runs (10 to 13 atoms): 5 to 6 s each on 16 vCPUs (AMD EPYC).", "HSE06 band edges of a bulk crystal in our DFT code, 2 runs (10 to 13 atoms): 9 to 21 s each on 16 vCPUs (AMD EPYC).", "r²SCAN+rVV10 relaxation of a slab in our DFT code, 3 runs (104 to 224 atoms): 69 to 1,672 s each on 16 vCPUs (AMD EPYC).", "r²SCAN+rVV10 single point of a slab in our DFT code (224 atoms): 461 s on 60 vCPUs (AMD EPYC).", "r²SCAN+rVV10 single point of a slab in our DFT code, 2 runs (104 to 120 atoms): 67 to 141 s each on 16 vCPUs (AMD EPYC, Intel Xeon).", "HSE06 band edges of Bi₂OS₂, at listed points and over the zone, in our DFT code (10 atoms): 23 s on 16 vCPUs (Intel Xeon).", "HSE06 band edges of Bi₂OS₂ over the zone, without and with spin–orbit coupling, each started from r²SCAN, in our DFT code (10 atoms): 63 s on 16 vCPUs (Intel Xeon).", "HSE06 band edges of Ba₃V₂O₈, at listed points and over the zone, in our DFT code (13 atoms): 22 s on 16 vCPUs (AMD EPYC)."]}